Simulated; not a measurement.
{"reaction": "SiH(N(CH3)2)3 + HI → SiI(N(CH3)2)3 + H2", "what": "Protolysis in the gas: the I of HI takes the place of H on Si, and that leaves with its H.", "about": "One reaction of two uncharged molecules in the gas. The first is a precursor for atomic layer or chemical vapour deposition, a fragment of one or the product of its earlier exchanges, and the other a co-reactant, etchant, by-product or radical that it may meet. Such reactions run where doses overlap, and are only analogues of those on a surface. The reaction was listed by rule, so the same pair may react faster in another way, and its molecules may never have been made. Each is taken as a monomer, though some, such as BH3 and many of Al's, dimerise. Formulas show which atoms are joined, and no multiple bonds.", "method": {"program": "PySCF 2.15.1, in Gaussian basis sets with density fitting. Elements beyond Kr have scalar-relativistic core potentials, and lighter ones no relativity.", "search": "The learned potential OrbMol-v2 searched each molecule's shapes, conformers and spins. It sought the path from random guesses with the bonds half made, and by drawing the free molecules together, and followed each saddle down on both sides. Isomers of one complex are taken to interconvert freely.", "structures": "The lowest few forms of each molecule and the lowest path's saddles were relaxed in ωB97X-D3(BJ), in def2-TZVP with def2-SVP on C and H. So were that path's intermediates, and the reactants' complex and the deepest one where the potential binds them by over 34 kJ/mol, in one whole spin. That functional also gave the harmonic vibrations (by finite differences), the dipoles, the Mayer bond orders and the Hirshfeld charges, whose free atoms are spherical, spin-restricted Hartree–Fock ones.", "energies": "Single points on those structures in def2-TZVPD, with no counterpoise correction. ωB97M-V is the main method, and each molecule has the spin that is lowest in it. Open shells are unrestricted, and so is a singlet saddle, pair's complex or molecule with a partly filled d shell, where ωB97X-D3(BJ) finds that lower. Those states were tested for stability only in that functional, from which the others start. The d⁰ molecules of Cr, Ru and Os were tested too, unless a doubt says otherwise, but are taken as open shells only where all four functionals prefer that by 8 kJ/mol or more, since exact exchange favours it. Other singlet molecules are restricted and untested. r²SCAN has no exact exchange, and usually puts barriers too low. Spin–orbit coupling is left out, but for the levels of free O, OH and halogen atoms, which are from separate first-order PBE0 runs in our DFT code.", "thermal_terms": "Ideal gases at 1 bar, of rigid rotors with unscaled harmonic vibrations, each in one conformer. The entropy of modes under about 100 cm⁻¹ is damped by Grimme's formula. All the methods share these terms.", "rates": "Transition-state theory from the free reactants over each saddle, with Eckart's tunnelling. That is in series with their meeting, as hard spheres 5 Å across, and with the products' parting, by detailed balance with such a meeting (or for a single product, with its falling apart at kT/h). They're forward rates, in the limit of high pressure, with any complex in a steady state. An error of 10 kJ/mol changes one eightfold at 300 °C. The shared entropies' error can be tenfold too, and isn't in the spread."}, "known_errors": ["Against measurements on small molecules, ωB97M-V missed three of our five marks. Its reaction enthalpies are off by 7 kJ/mol on average (8%) in 27 cases with no transition metal, which passed, and by 20 (24%) in 14 with one, which missed. Its 16 rates of abstraction are off threefold on average, which passed. Its 12 other rates are off twentyfold, and their changes between like cases by 106%, which missed. The worst are its only two of transition metals: Ti(NMe2)4 with NH3 is ten million times too slow, for no known reason, and Fe(CO)4 with H2, which changes spin, 20,000 times too fast. Its 20 activation energies are off by 7 kJ/mol (42%), which missed. In that order CCSD(T), which lacks that Ti case, is off by 6%, 16%, elevenfold, eightfold and 21%. Four more cases have no calculated rate. Nearly all the rates are of silanes and germanes, and none is of Mo, W, Ru, Rh or Ir, nor of an exchange between centres, a silylation, an addition to an oxo or a transfer of O.", "In 47 random cases with a rate, most of them small, a separate search from other random starts gave one over ten times higher in 1 (2%), by 300,000 times, and over ten times lower in 2.", "DFT refines only the potential's lowest saddle for a stage, unless that fails. "], "molecules": {"SiH(N(CH3)2)3": {"spin": "singlet", "reacting_bonds": ["Si–H 1.49 Å, order 0.97"], "charges_e": ["Si +0.41"], "dipole_D": 1.03, "symmetry_number": 3}, "HI": {"spin": "singlet", "reacting_bonds": ["H–I 1.61 Å, order 0.99"], "dipole_D": 0.51, "symmetry_number": 1}, "SiI(N(CH3)2)3": {"spin": "singlet", "reacting_bonds": ["Si–I 2.49 Å, order 1.04"], "charges_e": ["Si +0.42"], "dipole_D": 3.03, "symmetry_number": 3}, "H2": {"spin": "singlet", "reacting_bonds": ["H–H 0.76 Å, order 1.00"], "dipole_D": 0.0, "symmetry_number": 2}}, "reaction_enthalpy_at_298_K_kJ_mol": {"ωB97M-V": -90.1, "PW6B95-D3(BJ)": -95.4, "PBE0-D3(BJ)": -93.9, "r²SCAN-D4": -95.0, "range": "5.3 kJ/mol, 6% of their mean size", "signs": "agree"}, "of_which_zero_point_kJ_mol": -5.8, "reaction_entropy_at_298_K_J_mol_K": -23.8, "ωB97M-V_reaction_free_energy_at_1_bar_kJ_mol": {"100 °C": -81.0, "200 °C": -78.6, "300 °C": -76.4, "400 °C": -74.4}, "paths": [{"whole_spin": "singlet", "tries": 336, "path": "The lowest found. A lower one may exist.", "stages": [{"imaginary_mode_cm-1": "493i", "enthalpy_over_the_free_reactants_at_298_K_kJ_mol": {"ωB97M-V": 108.5, "PW6B95-D3(BJ)": 95.4, "PBE0-D3(BJ)": 90.1, "r²SCAN-D4": 87.6, "range": "20.9 kJ/mol, 22% of their mean size", "signs": "agree"}, "of_which_zero_point_kJ_mol": 11.2, "entropy_at_298_K_J_mol_K": -156.2, "parting": ["Si–H 1.73 Å, order 0.25", "H–I 2.10 Å, order 0.28"], "forming": ["Si–I 3.19 Å, order 0.37", "H–H 0.87 Å, order 0.53"], "other_bonds_between_the_two": ["Si–H 1.85 Å, order 0.16"], "charge_on_the_first_reactants_atoms_e": 0.34, "structure_Å": "C 0.00 0.00 0.00; H 1.02 0.09 0.39; H -0.06 -0.91 -0.62; H -0.68 -0.11 0.86; N -0.36 1.17 -0.79; C -1.75 1.13 -1.20; H -2.04 2.06 -1.71; H -1.92 0.28 -1.89; H -2.41 1.01 -0.32; Si 0.46 2.64 -0.60; H 0.75 4.08 0.31; N 2.09 2.29 -0.29; C 2.94 2.87 0.73; H 2.37 3.53 1.39; H 3.77 3.46 0.28; H 3.39 2.08 1.36; C 2.79 1.32 -1.12; H 2.11 0.88 -1.87; H 3.20 0.49 -0.51; H 3.63 1.79 -1.66; N -0.09 3.69 -1.82; C -0.45 5.09 -1.68; H -0.45 5.40 -0.62; H -1.46 5.27 -2.07; H 0.26 5.74 -2.23; C -0.20 3.22 -3.19; H 0.07 2.15 -3.26; H 0.48 3.78 -3.85; H -1.23 3.34 -3.58; I -1.25 2.80 2.09; H 0.16 3.75 0.86"}]}], "rates": {"°C": [100, 200, 300, 400], "log10_rate_constant_cm3_per_molecule_and_s": {"ωB97M-V": [-29.7, -26.4, -24.2, -22.6], "PW6B95-D3(BJ)": [-27.9, -24.9, -23.0, -21.6], "PBE0-D3(BJ)": [-27.1, -24.4, -22.5, -21.2], "r²SCAN-D4": [-26.8, -24.1, -22.3, -21.0], "range": [2.9, 2.3, 1.9, 1.6]}, "ωB97M-V_log10_chance_per_collision": [-20.1, -16.9, -14.7, -13.2], "ωB97M-V_limited_at_300_°C_by": "a saddle", "ωB97M-V_tunnelling_factor_at_the_highest_saddle": [1.2, 1.1, 1.1, 1.0]}, "doubts": ["Some of these results are doubtful; see the notes after them."], "notes_on_the_results": {"doubts": ["Only one of the two searches found the lowest saddle, and it found no other near it. So this pair's saddles are easily missed, and a far lower one may exist."]}, "run_times": ["search over shapes, conformers and spins, with the learned potential OrbMol-v2, 2 runs (29 atoms): 83 to 87 s each on 16 vCPUs (AMD EPYC, Intel Xeon).", "ωB97X-D3(BJ) relaxations and vibrations, and single points in four functionals, in PySCF, 2 runs (29 atoms): 1,733 to 2,916 s each on 16 vCPUs (AMD EPYC).", "search over shapes, conformers and spins, with the learned potential OrbMol-v2, 2 runs (2 atoms): 7 to 12 s each on 4 vCPUs (Intel Xeon).", "ωB97X-D3(BJ) relaxations and vibrations, and single points in four functionals, in PySCF, 2 runs (2 atoms): 8 to 11 s each on 4 vCPUs (AMD EPYC).", "search for a reaction's path, with the learned potential OrbMol-v2, 2 runs (31 atoms): 1,718 to 3,050 s each on 16 vCPUs (AMD EPYC, Intel Xeon).", "ωB97X-D3(BJ) saddle search and vibrations, and single points in four functionals, in PySCF (31 atoms): 5,440 s on 16 vCPUs (Intel Xeon)."]}